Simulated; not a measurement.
{"property": "how strain changes a point defect's energies", "host": "monoclinic HfO2", "formula": "HfO2", "defect": "S on a site of O paired with an interstitial H", "symbol": "S_O–H_i", "method": "Plane-wave PAW DFT, in a supercell of 144 sites with one k-point away from Γ, Gaussian smearing of 0.01 eV and no symmetry, at 0 K and without vibrations, dispersion or spin–orbit coupling. Each charge starts from its own lowest site, structure and spin, which a search of many sites, rebonded shapes and random moves had found in r²SCAN and HSE06, without strain and with an older build. HSE06 relaxed the atoms to 0.005 eV/Å without strain, and to 0.01 at each strain of the series. DD-r²SCAN and r²SCAN each moved the atoms again, without strain. Each method has its own lattice and elastic constants, and its cutoff's middle is 510 eV in HSE06, 570 eV in DD-r²SCAN and 570 eV in r²SCAN. DD-r²SCAN is a dielectric-dependent global hybrid on r²SCAN, whose 22.0% of exact exchange is the inverse of r²SCAN's optical permittivity. Each relaxed cell was searched for lower electronic states. A strained one starts from the unstrained structure and magnetic order, so another form may come lower under strain. Dipoles come from the stress less the perfect supercell's, averaged over the defect's own symmetry. Charged formation energies have Kumagai and Oba's correction, with r²SCAN's static permittivity and its slope in the strain. Their dipoles take the band edge's own slope, in place of the program's estimated offset.", "known_error": "Against measurements, and as a share of their mean size, HSE06 missed the volumes of 12 dopants in Si, Ge, GaAs and diamond by 20% on average, the pressure shifts of 16 levels in Si, Ge, GaAs and InP by 19%, and the traceless dipoles of 6 defects in Si and diamond by 26%, with every clear sign right. Most of those levels' shifts are largely the band's own. No other host was checked, and so no oxide or nitride.", "definitions": "Strain and stress are positive in tension. The conventional cell's a lies along x and its b in the plane of x and y, and tensors are listed as xx, yy, zz, yz, xz and xy. The elastic dipole is minus the formation energy's slope in the strain, with the atoms' chemical potentials fixed. The relaxation volume is that energy's slope in the pressure, where 1 Å³ is 6.24 meV/GPa. It's the crystal's change of volume at a fixed number of sites. An atom's listed neighbours are only its nearest, and may leave out bonds that are over about a tenth longer. A charged defect's values depend on where its electrons go, and have the Fermi level tied to the valence band's top unless they name the conduction band. Where a strain splits either edge, dipoles and slopes take its mean, while the series takes the highest valence state and the lowest conduction one. Under biaxial strain the crystal is a film on the named plane with a free face, and under uniaxial stress a bar along the named direction with free sides, both by linear elasticity. The values hold only for the printed form and its copies under the host's symmetry. Any form on an unlike site or along an unlike bond wasn't strained, though it can lie close in energy and have slopes of the other sign.", "notes": ["By the search it can also take the charge +5 and +7, at which it wasn't strained."], "host_crystal": {"space_group": "P2_1/c", "a_b_c_Å": {"HSE06": [5.127, 5.174, 5.302], "DD-r²SCAN": [5.102, 5.164, 5.274], "r²SCAN": [5.113, 5.182, 5.295]}, "β_in_HSE06_degrees": 99.6, "volume_per_atom_Å3": {"HSE06": 11.56, "DD-r²SCAN": 11.42, "r²SCAN": 11.53}, "bulk_modulus_GPa": {"HSE06": 209, "DD-r²SCAN": 202, "r²SCAN": 195}, "elastic_constants_in_HSE06_GPa": {"C11": 358, "C12": 180, "C13": 107, "C15": 45, "C22": 421, "C23": 174, "C25": -9, "C33": 305, "C35": 2, "C44": 97, "C46": -11, "C55": 101, "C66": 141}, "band_gap_eV": {"HSE06": 5.72, "DD-r²SCAN": 6.59, "r²SCAN": 4.59}, "gap_under_pressure_meV_per_GPa": {"HSE06": 0.4, "DD-r²SCAN": 7.8, "r²SCAN": 5.4}, "dipole_to_add_per_unit_charge_for_the_conduction_band_in_HSE06_eV": [0.9, 1.7, -2.1, 0.0, -2.7, 0.0]}, "states": [{"charge": 3, "net_spin_μB": 0, "structure_in_HSE06": {"point_group_within_0.1_Å": "1", "in_words": "One H lies between the sites, with 1 O at 0.97 Å. One S lies between the sites, with 1 O at 1.68 Å. A site of O, which in the perfect crystal has 3 neighbours at a mean 2.08 Å, is empty, with 3 Hf at 2.26 to 2.34 Å from its middle. The host's other largest moves are O by 0.40 Å and Hf by 0.34 Å.", "nearest_atoms_Å": ["S -0.48 0.92 0.69", "H 0.74 -2.29 -0.15", "O 0.44 -1.50 0.33", "O -0.55 2.02 1.95", "Hf -1.08 0.64 -2.48", "Hf -1.62 3.09 0.21", "Hf 1.77 0.28 -0.23"]}, "Bader_charges_and_volumes_in_HSE06": "H +0.60 e and 1.5 Å³; S -0.08 e and 17.2 Å³; the perfect host's Hf +2.77 e and 9.8 Å³; the perfect host's O -1.39 e and 12.5 Å³", "elastic_dipole_eV": {"HSE06": [11.5, 21.2, 12.9, -4.2, 3.4, 0.8], "DD-r²SCAN": [10.7, 22.2, 10.3, -4.4, 3.9, 0.8], "r²SCAN": [11.2, 21.6, 10.7, -4.3, 3.7, 0.9]}, "relaxation_volume_Å3": {"HSE06": 9.8, "DD-r²SCAN": 8.0, "r²SCAN": 8.8}, "relaxation_volume_with_the_Fermi_level_at_the_conduction_band_Å3": {"HSE06": 10.0, "DD-r²SCAN": 11.8, "r²SCAN": 11.4}, "slopes_of_the_formation_energy": {"meV_per_%_of_biaxial_strain": {"(0 0 1)": {"HSE06": -196, "DD-r²SCAN": -219, "r²SCAN": -214}}, "meV_per_%_of_strain_under_uniaxial_stress": {"[1 0 0]": {"HSE06": -1, "DD-r²SCAN": 10, "r²SCAN": 2}}}}, {"charge": 1, "net_spin_μB": 0, "structure_in_HSE06": {"point_group_within_0.1_Å": "1", "in_words": "One H lies between the sites, with 1 O at 0.97 Å. One S has 2 Hf at 2.38 to 2.41 Å, 1 Hf at 2.57 Å, 4 O at 2.67 to 2.80 Å and 1 Hf at 3.02 Å, and lies 0.81 Å from a site of O, which in the perfect crystal has 3 neighbours at a mean 2.08 Å. The host's other largest moves are O by 0.48 Å, O by 0.38 Å and Hf by 0.30 Å.", "nearest_atoms_Å": ["S -0.69 1.63 0.13", "H 0.66 -1.63 -0.09", "O 0.34 -0.82 0.33", "Hf 1.58 1.00 -0.20", "Hf -1.75 3.79 0.36", "Hf -1.17 1.38 -2.37", "O -2.72 2.60 -1.38", "O -1.03 3.19 2.37", "O -2.33 -0.19 -1.21", "Hf -2.03 1.47 2.83"]}, "Bader_charges_and_volumes_in_HSE06": "H +0.60 e and 1.4 Å³; S -1.17 e and 20.4 Å³", "elastic_dipole_eV": {"HSE06": [9.8, 21.6, 1.3, 2.2, 2.9, -3.8], "DD-r²SCAN": [9.2, 21.9, -0.4, 2.2, 3.4, -3.8], "r²SCAN": [9.4, 21.3, 0.3, 2.1, 3.2, -3.6]}, "relaxation_volume_Å3": {"HSE06": 5.1, "DD-r²SCAN": 3.1, "r²SCAN": 3.9}, "relaxation_volume_with_the_Fermi_level_at_the_conduction_band_Å3": {"HSE06": 5.2, "DD-r²SCAN": 4.4, "r²SCAN": 4.7}, "slopes_of_the_formation_energy": {"meV_per_%_of_biaxial_strain": {"(0 0 1)": {"HSE06": -291, "DD-r²SCAN": -305, "r²SCAN": -294}}, "meV_per_%_of_strain_under_uniaxial_stress": {"[1 0 0]": {"HSE06": 1, "DD-r²SCAN": 13, "r²SCAN": 7}}}}, {"charge": -1, "net_spin_μB": 0, "structure_in_HSE06": {"point_group_within_0.1_Å": "1", "in_words": "One S lies between the sites, with 2 Hf at 2.38 to 2.41 Å, 1 H at 2.47 Å, 1 Hf at 2.60 Å, 5 O at 2.61 to 2.85 Å and 1 Hf at 2.78 Å. One H lies between the sites, with 2 Hf at 1.92 to 2.05 Å and 2 O at 2.18 to 2.28 Å. A site of O, which in the perfect crystal has 3 neighbours at a mean 2.08 Å, is empty, with 1 Hf at 2.02 Å and 2 Hf at 2.20 to 2.30 Å from its middle. The host's other largest moves are O by 0.43 Å and O by 0.42 Å.", "nearest_atoms_Å": ["S -0.11 -0.78 0.83", "H -0.12 1.01 -0.87", "Hf -1.03 1.42 0.77", "Hf -0.49 -0.80 -1.75", "O 0.83 0.42 -2.74", "O -2.26 0.20 -0.86", "Hf 2.17 -1.43 0.39", "O 1.03 -3.13 0.97", "O -0.38 0.89 2.92", "Hf -1.35 -0.86 3.32", "O -1.66 -2.51 -0.68", "O -2.11 -2.40 1.99", "O -2.62 0.19 1.78"]}, "Bader_charges_and_volumes_in_HSE06": "S -1.16 e and 18.8 Å³; H -0.54 e and 6.5 Å³", "elastic_dipole_eV": {"HSE06": [16.5, 15.8, 0.1, -0.9, 2.6, -5.2], "DD-r²SCAN": [17.8, 15.6, 2.1, -1.1, 2.5, -5.5], "r²SCAN": [17.2, 15.4, 2.0, -1.0, 2.4, -5.2]}, "relaxation_volume_Å3": {"HSE06": 6.3, "DD-r²SCAN": 7.0, "r²SCAN": 7.1}, "relaxation_volume_with_the_Fermi_level_at_the_conduction_band_Å3": {"HSE06": 6.2, "DD-r²SCAN": 5.7, "r²SCAN": 6.2}, "slopes_of_the_formation_energy": {"meV_per_%_of_biaxial_strain": {"(0 0 1)": {"HSE06": -313, "DD-r²SCAN": -306, "r²SCAN": -300}}, "meV_per_%_of_strain_under_uniaxial_stress": {"[1 0 0]": {"HSE06": -92, "DD-r²SCAN": -100, "r²SCAN": -97}}}}], "levels": [{"transition": "(+3/+1)", "above_the_valence_band_eV": {"HSE06": 1.85, "DD-r²SCAN": 2.21, "r²SCAN": 1.03}, "growth_of_its_distance_from_the_valence_band_meV_per_GPa": {"HSE06": -14, "DD-r²SCAN": -15, "r²SCAN": -15}, "growth_of_its_distance_from_the_conduction_band_meV_per_GPa": {"HSE06": 15, "DD-r²SCAN": 23, "r²SCAN": 21}}, {"transition": "(+1/-1)", "above_the_valence_band_eV": {"HSE06": 4.06, "DD-r²SCAN": 4.52, "r²SCAN": 3.25}, "growth_of_its_distance_from_the_valence_band_meV_per_GPa": {"HSE06": 3, "DD-r²SCAN": 12, "r²SCAN": 10}, "growth_of_its_distance_from_the_conduction_band_meV_per_GPa": {"HSE06": -3, "DD-r²SCAN": -4, "r²SCAN": -5}}], "agreement_of_the_methods": "Each of the defect's volumes and slopes has 3 methods. Of the 16 that aren't close to zero, they differ on the sign of 1 (the uniaxial slope for the charge +3 on [1 0 0]), and their range is a median 16% of the largest size. They agree on the order of the charges' volumes.", "series_in_HSE06": {"hydrostatic_pressure": {"volume_change_%": [-1.5, 0.0, 1.5], "pressure_GPa": [3.05, 0.0, -3.16], "band_gap_eV": [5.732, 5.718, 5.723], "charge_+3": {"change_in_formation_energy_meV": [168, 0, -214], "the_same_at_the_conduction_band_meV": [209, 0, -200], "mean_distance_from_H_to_its_1_nearest_O_Å": [0.972, 0.972, 0.973], "mean_distance_from_S_to_its_1_nearest_O_Å": [1.675, 1.676, 1.677]}, "charge_+1": {"change_in_formation_energy_meV": [83, 0, -122], "the_same_at_the_conduction_band_meV": [97, 0, -117], "mean_distance_from_H_to_its_1_nearest_O_Å": [0.968, 0.969, 0.97], "mean_distance_from_S_to_its_3_nearest_Hf_Å": [2.453, 2.453, 2.452]}, "charge_-1": {"change_in_formation_energy_meV": [133, 0, -116], "mean_distance_from_S_to_its_3_nearest_Hf_Å": [2.461, 2.466, 2.47], "mean_distance_from_H_to_its_2_nearest_Hf_Å": [1.974, 1.984, 1.993]}, "(+3/+1)_above_the_valence_band_eV": [1.809, 1.851, 1.898], "(+1/-1)_above_the_valence_band_eV": [4.083, 4.062]}, "biaxial_strain_on_(0 0 1)": {"strain_%": [-2.0, -1.0, 0.0, 1.0, 2.0], "stress_GPa": [-8.91, -4.41, 0.0, 4.24, 8.28], "volume_change_per_unit_strain": 1.08, "band_gap_eV": [5.882, 5.782, 5.718, 5.67, 5.63], "rise_of_the_valence_top_beyond_its_mean_slope_meV": [-37, -8, 0, -7, -28], "charge_+3": {"change_in_formation_energy_meV": [310, 178, 0, -212, -455], "the_same_at_the_conduction_band_meV": [801, 369, 0, -357, -720], "mean_distance_from_H_to_its_1_nearest_O_Å": [0.972, 0.972, 0.972, 0.972, 0.972], "mean_distance_from_S_to_its_1_nearest_O_Å": [1.671, 1.673, 1.676, 1.678, 1.68]}, "charge_+1": {"change_in_formation_energy_meV": [599, 294, 0, -290, -577], "the_same_at_the_conduction_band_meV": [763, 358, 0, -338, -665], "mean_distance_from_H_to_its_1_nearest_O_Å": [0.968, 0.969, 0.969, 0.969, 0.97], "mean_distance_from_S_to_its_3_nearest_Hf_Å": [2.439, 2.445, 2.453, 2.461, 2.471]}, "charge_-1": {"change_in_formation_energy_meV": [667, 321, 0, -305, -598], "mean_distance_from_S_to_its_3_nearest_Hf_Å": [2.481, 2.471, 2.466, 2.464, 2.466], "mean_distance_from_H_to_its_2_nearest_Hf_Å": [2.0, 1.991, 1.984, 1.981, 1.981]}, "(+3/+1)_above_the_valence_band_eV": [1.996, 1.91, 1.851, 1.813, 1.791]}, "uniaxial_stress_along_[1 0 0]": {"strain_%": [-1.0, 0.0, 1.0], "stress_GPa": [-2.48, 0.0, 2.59], "volume_change_per_unit_strain": 0.49, "band_gap_eV": [5.737, 5.718, 5.7], "charge_+3": {"change_in_formation_energy_meV": [-3, 0, -10], "the_same_at_the_conduction_band_meV": [53, 0, -65], "mean_distance_from_H_to_its_1_nearest_O_Å": [0.972, 0.972, 0.973], "mean_distance_from_S_to_its_1_nearest_O_Å": [1.676, 1.676, 1.676]}, "charge_+1": {"change_in_formation_energy_meV": [-6, 0, -6], "the_same_at_the_conduction_band_meV": [13, 0, -25], "mean_distance_from_H_to_its_1_nearest_O_Å": [0.969, 0.969, 0.97], "mean_distance_from_S_to_its_3_nearest_Hf_Å": [2.454, 2.453, 2.452]}, "charge_-1": {"change_in_formation_energy_meV": [89, 0, -95], "mean_distance_from_S_to_its_3_nearest_Hf_Å": [2.467, 2.466, 2.464], "mean_distance_from_H_to_its_2_nearest_Hf_Å": [1.989, 1.984, 1.98]}, "(+3/+1)_above_the_valence_band_eV": [1.85, 1.851, 1.853]}}, "run_times": ["HSE06 relaxation and search for lower states of the perfect supercell, in the DFT code (144 atoms): 42 s on one H200.", "HSE06 relaxation and search for lower states, in the DFT code, 3 runs (145 atoms): 43 to 60 s each on one H100.", "HSE06 relaxations and searches for lower states under strain of the perfect supercell, in the DFT code, 2 runs (144 atoms): 76 to 92 s each on one H200.", "HSE06 relaxations and searches for lower states under strain of the perfect supercell, in the DFT code (144 atoms): 138 s on one H100.", "HSE06 relaxations and searches for lower states under strain, in the DFT code, 3 runs (145 atoms): 290 to 327 s each on one H100.", "DD-r²SCAN relaxation and search for lower states of the perfect supercell, in the DFT code (144 atoms): 56 s on one H200.", "DD-r²SCAN relaxation and search for lower states, in the DFT code, 3 runs (145 atoms): 61 to 80 s each on one H100.", "r²SCAN relaxation and search for lower states of the perfect supercell, in the DFT code (144 atoms): 178 s on 16 vCPUs (AMD EPYC).", "r²SCAN relaxation and search for lower states, in the DFT code, 3 runs (145 atoms): 255 to 368 s each on 16 vCPUs (AMD EPYC 9755, Intel Xeon 6975P-C)."]}